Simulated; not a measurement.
{"reaction": "RhF6 + TiCl4 → RhClF5 + TiCl3F", "what": "Exchange of ligands in the gas: F on Rh changes places with Cl on the Ti of TiCl4.", "about": "One reaction of two uncharged molecules in the gas. The first is a precursor for atomic layer or chemical vapour deposition, a fragment of one or the product of its earlier exchanges, and the other a co-reactant, etchant, by-product or radical that it may meet. Such reactions run where doses overlap, and are only analogues of those on a surface. The reaction was listed by rule, so the same pair may react faster in another way, and its molecules may never have been made. Each is taken as a monomer, though some, such as BH3 and many of Al's, dimerise. Formulas show which atoms are joined, and no multiple bonds.", "method": {"program": "PySCF 2.15.1, in Gaussian basis sets with density fitting. Elements beyond Kr have scalar-relativistic core potentials, and lighter ones no relativity.", "search": "The learned potential OrbMol-v2 searched each molecule's shapes, conformers and spins. It sought the path from random guesses with the bonds half made, and by drawing the free molecules together, and followed each saddle down on both sides. Isomers of one complex are taken to interconvert freely.", "structures": "The lowest few forms of each molecule and the lowest path's saddles were relaxed in ωB97X-D3(BJ), in def2-TZVP with def2-SVP on C and H. So were that path's intermediates, and the reactants' complex and the deepest one where the potential binds them by over 34 kJ/mol, in one whole spin. That functional also gave the harmonic vibrations (by finite differences), the dipoles, the Mayer bond orders and the Hirshfeld charges, whose free atoms are spherical, spin-restricted Hartree–Fock ones.", "energies": "Single points on those structures in def2-TZVPD, with no counterpoise correction. ωB97M-V is the main method, and each molecule has the spin that is lowest in it. Open shells are unrestricted, and so is a singlet saddle, pair's complex or molecule with a partly filled d shell, where ωB97X-D3(BJ) finds that lower. Those states were tested for stability only in that functional, from which the others start. The d⁰ molecules of Cr, Ru and Os were tested too, unless a doubt says otherwise, but are taken as open shells only where all four functionals prefer that by 8 kJ/mol or more, since exact exchange favours it. Other singlet molecules are restricted and untested. r²SCAN has no exact exchange, and usually puts barriers too low. Spin–orbit coupling is left out, but for the levels of free O, OH and halogen atoms, which are from separate first-order PBE0 runs in our DFT code.", "CCSD(T)": "On restricted Hartree–Fock orbitals with a frozen core, in def2-TZVPP, plus MP2's change on going to def2-QZVPP. It isn't extrapolated to a complete basis. Transition metals' outer s and p shells, and the d shells of Ga to Br and In to I, are correlated in these valence bases with no counterpoise correction, which overbinds their saddles and complexes (by up to 26 kJ/mol, or 39%, in a few tests in MP2).", "thermal_terms": "Ideal gases at 1 bar, of rigid rotors with unscaled harmonic vibrations, each in one conformer. The entropy of modes under about 100 cm⁻¹ is damped by Grimme's formula. All the methods share these terms.", "rates": "Transition-state theory from the free reactants over each saddle, with Eckart's tunnelling. That is in series with their meeting, as hard spheres 5 Å across, and with the products' parting, by detailed balance with such a meeting (or for a single product, with its falling apart at kT/h). They're forward rates, in the limit of high pressure, with any complex in a steady state. An error of 10 kJ/mol changes one eightfold at 300 °C. The shared entropies' error can be tenfold too, and isn't in the spread."}, "known_errors": ["Against measurements on small molecules, ωB97M-V missed three of our five marks. Its reaction enthalpies are off by 7 kJ/mol on average (8%) in 27 cases with no transition metal, which passed, and by 20 (24%) in 14 with one, which missed. Its 16 rates of abstraction are off threefold on average, which passed. Its 12 other rates are off twentyfold, and their changes between like cases by 106%, which missed. The worst are its only two of transition metals: Ti(NMe2)4 with NH3 is ten million times too slow, for no known reason, and Fe(CO)4 with H2, which changes spin, 20,000 times too fast. Its 20 activation energies are off by 7 kJ/mol (42%), which missed. In that order CCSD(T), which lacks that Ti case, is off by 6%, 16%, elevenfold, eightfold and 21%. Four more cases have no calculated rate. Nearly all the rates are of silanes and germanes, and none is of Mo, W, Ru, Rh or Ir, nor of an exchange between centres, a silylation, an addition to an oxo or a transfer of O.", "In 47 random cases with a rate, most of them small, a separate search from other random starts gave one over ten times higher in 1 (2%), by 300,000 times, and over ten times lower in 2.", "DFT refines only the potential's lowest saddle for a stage, unless that fails. "], "molecules": {"RhF6": {"spin": "quartet", "reacting_bonds": ["Rh–F 1.81 Å, order 0.90"], "charges_e": ["Rh +1.05"], "dipole_D": 0.0, "symmetry_number": 24}, "TiCl4": {"spin": "singlet", "reacting_bonds": ["Ti–Cl 2.16 Å, order 1.20"], "dipole_D": 0.0, "symmetry_number": 12}, "RhClF5": {"spin": "quartet", "other_spins_over_it_kJ_mol": {"doublet, as one determinant that mixes spins (⟨S²⟩ is 1.76 in ωB97M-V), so the pure spin's gap can be far from this": {"ωB97M-V": 2.3, "PW6B95-D3(BJ)": 16.0, "PBE0-D3(BJ)": 20.1, "r²SCAN-D4": 46.4}}, "reacting_bonds": ["Rh–Cl 2.37 Å, order 0.64"], "charges_e": ["Rh +0.86"], "dipole_D": 4.45, "symmetry_number": 4}, "TiCl3F": {"spin": "singlet", "reacting_bonds": ["Ti–F 1.73 Å, order 1.03"], "dipole_D": 0.19, "symmetry_number": 3}}, "reaction_enthalpy_at_298_K_kJ_mol": {"ωB97M-V": -80.3, "PW6B95-D3(BJ)": -68.2, "PBE0-D3(BJ)": -59.2, "r²SCAN-D4": -54.4, "CCSD(T)": -59.8, "range": "25.9 kJ/mol, 40% of their mean size", "signs": "agree"}, "of_which_zero_point_kJ_mol": -3.4, "reaction_entropy_at_298_K_J_mol_K": 40.5, "ωB97M-V_reaction_free_energy_at_1_bar_kJ_mol": {"100 °C": -95.4, "200 °C": -99.4, "300 °C": -103.4, "400 °C": -107.5}, "paths": [{"whole_spin": "quartet", "tries": 216, "path": "The lowest that one search found. A lower one may exist.", "another_search": "Those tries were in two searches, of which the other gave a path that DFT didn't confirm whole.", "stages": [{"saddle_between": "the reactants' complex and the products' complex, by descents in DFT", "imaginary_mode_cm-1": "64i", "enthalpy_over_the_free_reactants_at_298_K_kJ_mol": {"ωB97M-V": -81.3, "PW6B95-D3(BJ)": -69.1, "PBE0-D3(BJ)": -42.6, "r²SCAN-D4": 11.1, "range": "92.4 kJ/mol, 181% of their mean size", "signs": "differ"}, "of_which_zero_point_kJ_mol": -0.3, "entropy_at_298_K_J_mol_K": -139.1, "parting": ["Rh–F 3.11 Å, order 0.04", "Ti–Cl 2.45 Å, order 0.59"], "forming": ["Rh–Cl 3.55 Å, order 0.06", "Ti–F 1.76 Å, order 0.96"], "other_bonds_between_the_two": ["F–Ti 2.34 Å, order 0.18"], "charge_on_the_first_reactants_atoms_e": -0.08, "spin_on_them": 2.0, "structure_Å": "Rh 0.00 0.00 0.00; F -0.70 -0.37 -1.61; F -0.79 -0.57 2.95; F 0.23 1.76 -0.29; F -1.74 0.35 0.68; F -0.08 -1.67 0.63; F 1.71 -0.31 -0.59; Ti -2.11 0.60 2.97; Cl -2.39 0.94 5.08; Cl -0.43 2.34 2.63; Cl -2.88 2.69 2.13; Cl -3.92 -0.51 2.49"}], "lowest_complexes_found": [{"what": "the products' complex", "enthalpy_over_the_free_reactants_at_298_K_kJ_mol": {"ωB97M-V": -226.2, "PW6B95-D3(BJ)": -216.1, "PBE0-D3(BJ)": -187.3, "r²SCAN-D4": -146.9, "range": "79.3 kJ/mol, 41% of their mean size", "signs": "agree"}, "entropy_at_298_K_J_mol_K": -138.9, "parting": ["Rh–F 4.38 Å, order 0.00", "Ti–Cl 3.93 Å, order 0.00"], "forming": ["Rh–Cl 2.25 Å, order 0.94", "Ti–F 1.73 Å, order 1.11"], "other_bonds_between_the_two": ["F–Cl 4.09 Å, order 0.15", "F–Ti 2.07 Å, order 0.32", "F–Ti 2.13 Å, order 0.28"], "charge_on_the_first_reactants_atoms_e": -0.24, "spin_on_them": 1.87}, {"what": "the reactants' complex", "enthalpy_over_the_free_reactants_at_298_K_kJ_mol": {"ωB97M-V": -175.5, "PW6B95-D3(BJ)": -161.6, "PBE0-D3(BJ)": -133.3, "r²SCAN-D4": -83.2, "range": "92.3 kJ/mol, 67% of their mean size", "signs": "agree"}, "entropy_at_298_K_J_mol_K": -142.7, "parting": ["Rh–F 2.01 Å, order 0.40", "Ti–Cl 2.43 Å, order 0.63"], "forming": ["Rh–Cl 3.93 Å, order 0.00", "Ti–F 1.97 Å, order 0.44"], "other_bonds_between_the_two": ["F–Ti 2.11 Å, order 0.33"], "charge_on_the_first_reactants_atoms_e": -0.21, "spin_on_them": 2.0}]}], "rates": {"°C": [100, 200, 300, 400], "log10_rate_constant_cm3_per_molecule_and_s": {"ωB97M-V": [-9.7, -9.6, -9.6, -9.5], "PW6B95-D3(BJ)": [-9.7, -9.6, -9.6, -9.6], "PBE0-D3(BJ)": [-9.7, -9.7, -10.0, -10.4], "r²SCAN-D4": [-15.4, -15.0, -14.7, -14.5], "range": [5.7, 5.4, 5.1, 5.0]}, "ωB97M-V_log10_chance_per_collision": [0.0, 0.0, 0.0, 0.0], "ωB97M-V_limited_at_300_°C_by": "the reactants' meeting, so this is only a ceiling, and the need to line up can make the real rate far lower", "ωB97M-V_tunnelling_factor_at_the_highest_saddle": [1.0, 1.0, 1.0, 1.0]}, "doubts": ["Some of these results are doubtful; see the notes after them."], "notes_on_the_results": {"doubts": ["Its highest saddle lies below the free reactants in electronic energy, where transition-state theory overstates the rate. No barrier was sought on the way into the complex before it.", "At 100 °C and 1 bar a complex's free energy in ωB97M-V is 78 kJ/mol under both the free reactants' and the products'. So once collisions have cooled it the pair can be held there, and the products may come far more slowly than this rate, which counts only free reactants."]}, "run_times": ["search over shapes, conformers and spins, with the learned potential OrbMol-v2, 4 runs (5 to 7 atoms): 16 to 31 s each on 4 vCPUs (AMD EPYC, Intel Xeon).", "ωB97X-D3(BJ) relaxations and vibrations, and single points in four functionals, in PySCF, 2 runs (7 atoms): 7,872 to 8,030 s each on 16 vCPUs (AMD EPYC).", "ωB97X-D3(BJ) relaxations and vibrations, and single points in four functionals, in PySCF, 2 runs (5 atoms): 141 to 186 s each on 8 vCPUs (AMD EPYC).", "search for a reaction's path, with the learned potential OrbMol-v2, 2 runs (12 atoms): 204 to 589 s each on 16 vCPUs (AMD EPYC, Intel Xeon).", "ωB97X-D3(BJ) saddle search and vibrations, and single points in four functionals, in PySCF (12 atoms): 16,822 s on 16 vCPUs (Intel Xeon).", "ωB97X-D3(BJ) relaxation of a complex, its vibrations, and single points in four functionals, in PySCF, 4 runs (12 atoms): 5,241 to 11,936 s each on 16 vCPUs (AMD EPYC, Intel Xeon).", "ωB97X-D3(BJ) single points along a path, and a saddle search from its top, in PySCF (12 atoms): 56,289 s on 16 vCPUs (AMD EPYC).", "CCSD(T) in a triple-zeta basis, and MP2 in that and a quadruple-zeta one, in PySCF, 2 runs (7 atoms): 4,445 to 7,225 s each on 16 vCPUs (AMD EPYC, Intel Xeon).", "CCSD(T) in a triple-zeta basis, and MP2 in that and a quadruple-zeta one, in PySCF, 2 runs (5 atoms): 345 to 423 s each on 8 vCPUs (AMD EPYC).", "search for forms with the ligands in other places, with the learned potential OrbMol-v2 (7 atoms): 11 s on 4 vCPUs (Intel Xeon)."]}